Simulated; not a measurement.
{"formula": "Zr4V3Mn5", "space_group": "Amm2", "property": "magnetic ground state among collinear orders", "method": {"name": "r²SCAN", "program": "dft", "known_error": "On metals of V to Ni other than oxides and halides in our tests, it told rightly whether a magnet has a net moment or is an antiferromagnet in 82 of 96, made strong magnets' net moments 14% too large on average, and gave moments to 13 of 22 that have no magnetic order. Its competing phases and elements may have used any of our builds. Put on one zero, their energies agreed within 0.13 meV per atom in nine of ten, but about one magnetic run in fifty ended in another state."}, "notes": ["The moments are spins alone, and a site's is that within a sphere whose radius is about 0.4 of its atom's shortest bond.", "A label such as Zr1 counts that element's sites, in the structure's order.", "Moments that are too large can reverse the polarisation's sign, as they do in iron.", "In our tests r²SCAN made most magnetic metals' net moments too large, a few by over half. A weak moment can be several times too large, and even a large one may not be real."], "caution": "Some of these results are doubtful; see the notes after them.", "values": {"magnetic_order": "ferrimagnetic", "kind_of_order_is_decided_in_this_method": true, "net_moment_μB_per_formula_unit": 4.8, "magnetisation_T": 0.28, "site_moments_μB": {"Zr1": -0.52, "Zr2": -0.61, "V1": -1.28, "V2": -1.76, "Mn1": 2.83, "Mn2": 2.95, "Mn3": 2.88}, "spin_polarisation_at_fermi_level_percent": -14, "list_of_orders": [{"order": "the ground state's order (spins opposed in all of the Mn1–V2 pairs at 2.52 Å, all of the Mn3–V2 pairs at 2.54 Å, all of the Mn2–V2 pairs at 2.59 Å and none of the V1–V2 pairs at 2.59 Å)", "energy_meV_per_magnetic_atom": 0}, {"order": "spins opposed in all of the Mn1–V2 pairs at 2.52 Å, all of the Mn3–V2 pairs at 2.54 Å, all of the Mn2–V2 pairs at 2.59 Å and all of the V1–V2 pairs at 2.59 Å", "energy_meV_per_magnetic_atom": 25}, {"order": "spins opposed in none of the Mn1–V2 pairs at 2.52 Å, all of the Mn3–V2 pairs at 2.54 Å, all of the Mn2–V2 pairs at 2.59 Å and none of the V1–V2 pairs at 2.59 Å", "energy_meV_per_magnetic_atom": 45}]}, "structure": {"cell": {"a": 8.156, "b": 5.346, "c": 9.081}, "sites": [["Zr", "4c", 0.1908, 0, 0], ["Zr", "4c", 0.3146, 0, 0.3327], ["V", "2a", 0, 0, 0.4965], ["V", "4c", 0.2536, 0, 0.6679], ["Mn", "2b", 0.5, 0, 0.8359], ["Mn", "4d", 0, 0.247, 0.2516], ["Mn", "4e", 0.5, 0.247, 0.0828]], "relaxed_in": "r²SCAN", "starting_structure": "a guess, made by putting other elements into another crystal's structure, and relaxing or resizing it with learned potentials"}, "ground_state": {"method": "r²SCAN", "program": "dft", "energy_above_hull_meV_per_atom": 19}, "notes_on_the_results": {"notes": ["By their coarse meshes of k-points, the list's energies can be several meV off.", "The polarisation is averaged over about 0.1 eV, and is negative since it favours the minority spin.", "Spins are opposed in all of the Mn1–V2 pairs at 2.52 Å and in all of the Mn3–V2 pairs at 2.54 Å.", "This is the lowest state found from 60 collinear starts. The list's distances and energies, per V or Mn atom, are from rougher runs with fewer k-points, on the structure relaxed from parallel spins. Some spins of a parallel start turned over by themselves, so there is no relaxed parallel state to compare with. The list leaves out further states, from +52 up."]}}